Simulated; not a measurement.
{"series": "Adsorption of the compounds MCl4 on α-cristobalite SiO₂(101) with 2.4 OSiMe₃ and 2.4 OH per nm²", "what_changes": "the central atom M", "about": "These values are gathered from the members' own records, and the series may have further members that aren't given here. A pair of members is compared in the methods that have both. The methods disagree on it if two put it in opposite orders, each by more than any stated margin, and it's otherwise too close to tell if one is within that margin. Signs are counted likewise. A percentage is null where the mean size is within the margin. Agreement between methods doesn't show that they're right.", "quantities": [{"quantity": "adsorption energy, in eV", "methods_and_checks": ["Plane-wave PAW DFT, with one adsorbate in a periodic slab's cell. A learned potential proposed the poses, r²SCAN+rVV10 relaxed the best, and the other functionals took its lowest structure, which they relaxed again on metals and left as it was elsewhere, so another form may be lower in them. Each value is for the lowest structure found in which the adsorbate stays whole, counted from the clean slab and the free adsorbate, and is negative for binding. A member that reacted in every start, or in effect in its lowest structure, is missing. Reactions weren't searched for and no barrier was calculated, so a member with no remark on a lower product may be only metastable too. Members can also differ in their cell, as each one's coverage shows, and unlike surfaces in their slab's thickness and in how fully they're ended."], "members": [{"member": "SiCl4", "note": "0.6 per nm²; no bond to the surface; its class is unchecked against measurements; its own record has a doubt", "r²SCAN+rVV10": -0.37, "rev-vdW-DF2": -0.34, "RPBE-D3": -0.36, "HSE06-D3": -0.46, "ωB97M-V": -0.44}, {"member": "GeCl4", "note": "0.6 per nm²; no bond to the surface, reaching below the outermost atoms; its class is unchecked against measurements; its own record has a doubt", "r²SCAN+rVV10": -0.39, "rev-vdW-DF2": -0.36, "RPBE-D3": -0.39, "HSE06-D3": -0.48, "ωB97M-V": -0.45}, {"member": "ZrCl4", "note": "0.6 per nm²; Zr bonded to the surface's O at 2.31 Å, hydrogen-bonded, reaching below the outermost atoms; its class is unchecked against measurements; its own record has a doubt", "r²SCAN+rVV10": -0.99, "rev-vdW-DF2": -0.76, "RPBE-D3": -0.6, "HSE06-D3": -1.11, "ωB97M-V": -1.15}, {"member": "SnCl4", "note": "0.6 per nm²; Sn bonded to the surface's O at 2.40 Å, hydrogen-bonded, reaching below the outermost atoms; its class is unchecked against measurements; its own record has a doubt", "r²SCAN+rVV10": -0.61, "rev-vdW-DF2": -0.4, "RPBE-D3": -0.24, "HSE06-D3": -0.65, "ωB97M-V": -0.71}, {"member": "HfCl4", "note": "0.6 per nm²; Hf bonded to the surface's O at 2.27 Å, hydrogen-bonded, reaching below the outermost atoms; its class is unchecked against measurements; its own record has a doubt", "r²SCAN+rVV10": -0.98, "rev-vdW-DF2": -0.75, "RPBE-D3": -0.59, "HSE06-D3": -1.1, "ωB97M-V": -1.15}], "agreement": {"margin": 0.05, "all methods": {"on_each_member's_sign": {"agree": 5, "disagree": 0}, "on_each_pair's_order": {"agree": 6, "disagree": 2, "too_close_to_tell": 2}}, "rev-vdW-DF2 against r²SCAN+rVV10": {"on_each_member's_sign": {"agree": 5, "disagree": 0}, "on_each_pair's_order": {"agree": 7, "disagree": 0, "too_close_to_tell": 3}, "mean_difference": 0.146, "mean_absolute_difference_as_percent_of_the_mean_size": 21.9, "mean_absolute_difference_in_changes_between_members_as_percent_of_their_mean_size": 32.8}, "RPBE-D3 against r²SCAN+rVV10": {"on_each_member's_sign": {"agree": 5, "disagree": 0}, "on_each_pair's_order": {"agree": 6, "disagree": 2, "too_close_to_tell": 2}, "mean_difference": 0.232, "mean_absolute_difference_as_percent_of_the_mean_size": 34.7, "mean_absolute_difference_in_changes_between_members_as_percent_of_their_mean_size": 63.4}, "HSE06-D3 against r²SCAN+rVV10": {"on_each_member's_sign": {"agree": 5, "disagree": 0}, "on_each_pair's_order": {"agree": 8, "disagree": 0, "too_close_to_tell": 2}, "mean_difference": -0.092, "mean_absolute_difference_as_percent_of_the_mean_size": 13.8, "mean_absolute_difference_in_changes_between_members_as_percent_of_their_mean_size": 10.4}, "ωB97M-V against r²SCAN+rVV10": {"on_each_member's_sign": {"agree": 5, "disagree": 0}, "on_each_pair's_order": {"agree": 8, "disagree": 0, "too_close_to_tell": 2}, "mean_difference": -0.112, "mean_absolute_difference_as_percent_of_the_mean_size": 16.8, "mean_absolute_difference_in_changes_between_members_as_percent_of_their_mean_size": 16.9}}}]}